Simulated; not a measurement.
{"reaction": "CoCl2 + Si2H6 → Co(SiH3)2Cl2", "what": "Oxidative addition in the gas: the metal inserts into the Si–SiH3 bond of Si2H6.", "about": "One reaction of two uncharged molecules in the gas. The first is a precursor for atomic layer or chemical vapour deposition, a fragment of one or the product of its earlier exchanges, and the other a co-reactant, etchant, by-product or radical that it may meet. Such reactions run where doses overlap, and are only analogues of those on a surface. The reaction was listed by rule, so the same pair may react faster in another way, and its molecules may never have been made. Each is taken as a monomer, though some, such as BH3 and many of Al's, dimerise. Formulas show which atoms are joined, and no multiple bonds.", "method": {"program": "PySCF 2.15.1, in Gaussian basis sets with density fitting. Elements beyond Kr have scalar-relativistic core potentials, and lighter ones no relativity.", "search": "The learned potential OrbMol-v2 searched each molecule's shapes, conformers and spins. It sought the path from random guesses with the bonds half made, and by drawing the free molecules together, and followed each saddle down on both sides. Isomers of one complex are taken to interconvert freely.", "structures": "The lowest few forms of each molecule and the lowest path's saddles were relaxed in ωB97X-D3(BJ), in def2-TZVP with def2-SVP on C and H. So were that path's intermediates, and the reactants' complex and the deepest one where the potential binds them by over 34 kJ/mol, in one whole spin. That functional also gave the harmonic vibrations (by finite differences), the dipoles, the Mayer bond orders and the Hirshfeld charges, whose free atoms are spherical, spin-restricted Hartree–Fock ones.", "energies": "Single points on those structures in def2-TZVPD, with no counterpoise correction. ωB97M-V is the main method, and each molecule has the spin that is lowest in it. Open shells are unrestricted, and so is a singlet saddle, pair's complex or molecule with a partly filled d shell, where ωB97X-D3(BJ) finds that lower. Those states were tested for stability only in that functional, from which the others start. The d⁰ molecules of Cr, Ru and Os were tested too, unless a doubt says otherwise, but are taken as open shells only where all four functionals prefer that by 8 kJ/mol or more, since exact exchange favours it. Other singlet molecules are restricted and untested. r²SCAN has no exact exchange, and usually puts barriers too low. Spin–orbit coupling is left out, but for the levels of free O, OH and halogen atoms, which are from separate first-order PBE0 runs in our DFT code.", "CCSD(T)": "On restricted Hartree–Fock orbitals with a frozen core, in def2-TZVPP, plus MP2's change on going to def2-QZVPP. It isn't extrapolated to a complete basis. Transition metals' outer s and p shells, and the d shells of Ga to Br and In to I, are correlated in these valence bases with no counterpoise correction, which overbinds their saddles and complexes (by up to 26 kJ/mol, or 39%, in a few tests in MP2).", "thermal_terms": "Ideal gases at 1 bar, of rigid rotors with unscaled harmonic vibrations, each in one conformer. The entropy of modes under about 100 cm⁻¹ is damped by Grimme's formula. All the methods share these terms."}, "known_errors": ["Against measurements on small molecules, ωB97M-V missed three of our five marks. Its reaction enthalpies are off by 7 kJ/mol on average (8%) in 27 cases with no transition metal, which passed, and by 20 (24%) in 14 with one, which missed. Its 16 rates of abstraction are off threefold on average, which passed. Its 12 other rates are off twentyfold, and their changes between like cases by 106%, which missed. The worst are its only two of transition metals: Ti(NMe2)4 with NH3 is ten million times too slow, for no known reason, and Fe(CO)4 with H2, which changes spin, 20,000 times too fast. Its 20 activation energies are off by 7 kJ/mol (42%), which missed. In that order CCSD(T), which lacks that Ti case, is off by 6%, 16%, elevenfold, eightfold and 21%. Four more cases have no calculated rate. Nearly all the rates are of silanes and germanes, and none is of Mo, W, Ru, Rh or Ir, nor of an exchange between centres, a silylation, an addition to an oxo or a transfer of O.", "In 47 random cases with a rate, most of them small, a separate search from other random starts gave one over ten times higher in 1 (2%), by 300,000 times, and over ten times lower in 2.", "DFT refines only the potential's lowest saddle for a stage, unless that fails. "], "caution": "Some of these results are doubtful; see the notes after them.", "molecules": {"CoCl2": {"spin": "quartet", "charges_e": ["Co +0.44"], "dipole_D": 0.0, "symmetry_number": 2}, "Si2H6": {"spin": "singlet", "reacting_bonds": ["Si–Si 2.33 Å, order 0.95"], "charges_e": ["Si +0.20"], "dipole_D": 0.0, "symmetry_number": 6}, "Co(SiH3)2Cl2": {"spin": "doublet", "reacting_bonds": ["Co–Si 2.26 Å, order 0.73"], "charges_e": ["Co +0.11"], "dipole_D": 1.62, "symmetry_number": 2}}, "the_parted_bond_in_the_product": "Si–Si 2.75 Å, order 0.24", "reaction_enthalpy_at_298_K_kJ_mol": {"ωB97M-V": 58.3, "PW6B95-D3(BJ)": 46.7, "PBE0-D3(BJ)": 50.2, "r²SCAN-D4": -11.2, "CCSD(T)": 56.0, "range": "69.5 kJ/mol, 156% of their mean size", "signs": "differ"}, "of_which_zero_point_kJ_mol": 8.0, "reaction_entropy_at_298_K_J_mol_K": -154.0, "ωB97M-V_reaction_free_energy_at_1_bar_kJ_mol": {"100 °C": 115.9, "200 °C": 131.4, "300 °C": 146.7, "400 °C": 161.8}, "paths": [{"whole_spin": "doublet", "tries": 192, "path": "The lowest found, which DFT didn't confirm whole, so it has no rate. A lower one may exist.", "stages": [{"no_way_in": "The potential has a fall into an intermediate with both the old and the new bonds, but in ωB97X-D3(BJ) that starts 99 kJ/mol above the free reactants in their lowest states, so it says nothing of their barrier."}, {"no_saddle_in_DFT": "The potential has one between an intermediate with both the old and the new bonds and the product. DFT converged no saddle from it.", "electronic_energy_of_the_potentials_saddle_over_the_free_reactants_kJ_mol": {"ωB97M-V": 57.2, "PW6B95-D3(BJ)": 49.6, "PBE0-D3(BJ)": 56.8, "r²SCAN-D4": 11.9, "range": "45.3 kJ/mol, 103% of their mean size", "signs": "agree"}}]}, {"whole_spin": "quartet", "tries": 240, "path": "None was found, which doesn't show that the reaction is slow."}], "doubts": ["Some of these results are doubtful; see the notes after them."], "notes_on_the_results": {"caution": ["No quartet minimum was found for Co(SiH3)2Cl2. In ωB97X-D3(BJ) every such start rearranged, the best to a form at least 82 kJ/mol lower, in which a new Si–Si bond has formed. So the values below are for a high-lying doublet, and not for what the pair would really form."], "doubts": ["CCSD(T) is unsure for Co(SiH3)2Cl2, whose T1 diagnostic is 0.057.", "In ωB97X-D3(BJ) Co(SiH3)2Cl2 has a quartet form at least 82 kJ/mol lower, in which a new Si–Si bond has formed, so it may not last.", "In the product the parted bond is only 0.42 Å longer than it was, so some of it remains, as a bridge or as in a σ complex."]}, "run_times": ["search over shapes, conformers and spins, with the learned potential OrbMol-v2, 3 runs (3 to 11 atoms): 10 to 51 s each on 4 vCPUs (Intel Xeon).", "ωB97X-D3(BJ) relaxations and vibrations, and single points in four functionals, in PySCF (3 atoms): 1,022 s on 16 vCPUs (AMD EPYC).", "ωB97X-D3(BJ) relaxations and vibrations, and single points in four functionals, in PySCF (8 atoms): 60 s on 4 vCPUs (AMD EPYC).", "ωB97X-D3(BJ) relaxations and vibrations, and single points in four functionals, in PySCF (11 atoms): 1,726 s on 8 vCPUs (AMD EPYC).", "search for a reaction's path, with the learned potential OrbMol-v2, 4 runs (11 atoms): 192 to 354 s each on 16 vCPUs (AMD EPYC).", "ωB97X-D3(BJ) single points along a path, in PySCF (11 atoms): 4,818 s on 8 vCPUs (AMD EPYC).", "ωB97X-D3(BJ) saddle search and vibrations, and single points in four functionals, in PySCF (11 atoms): 7,870 s on 8 vCPUs (AMD EPYC).", "CCSD(T) in a triple-zeta basis, and MP2 in that and a quadruple-zeta one, in PySCF (3 atoms): 379 s on 8 vCPUs (AMD EPYC).", "CCSD(T) in a triple-zeta basis, and MP2 in that and a quadruple-zeta one, in PySCF (8 atoms): 59 s on 4 vCPUs (AMD EPYC).", "CCSD(T) in a triple-zeta basis, and MP2 in that and a quadruple-zeta one, in PySCF (11 atoms): 11,667 s on 16 vCPUs (AMD EPYC)."]}